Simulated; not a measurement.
{"series": "Paramagnetic pairs with an interstitial Na in α-quartz SiO₂, at the charge -1", "what_changes": "its partner (a small v is a vacancy)", "about": "These values are gathered from the members' own records, and the series may have further members that aren't given here. A pair of members is compared in the methods that have both. The methods disagree on it if two put it in opposite orders, each by more than any stated margin, and it's otherwise too close to tell if one is within that margin. Signs are counted likewise. A percentage is null where the mean size is within the margin. Agreement between methods doesn't show that they're right.", "quantities": [{"quantity": "the principal hyperfine coupling of ¹⁷O, for the shell and along the axis where it's largest in HSE06, in MHz", "methods_and_checks": ["These are calculated by DFT in VASP, in HSE06, a dielectric-dependent PBE0, r²SCAN and PBEsol, all at HSE06's static structure, with no spin–orbit coupling. Even in the hybrids, a small isotropic part can be off by tens of per cent or more for that reason, as each record's tests on radicals show. Each cell has one k-point. For the same spin density a coupling goes as 1/S. Against measured couplings, HSE06's median error in size was 7% for nuclei other than transition-metal guests' own, which passed our check, and 39% for those, which missed it: d³ and d⁵ ions were too small, and the d⁷ and d⁸ ions of Co, Ni and Cu too large."], "members": [{"member": "Al_Si, S = 1/2", "note": "never the lowest charge", "HSE06": -177.0, "DD-PBE0": -180.0, "r²SCAN": -180.0, "PBEsol": -167.0}, {"member": "B_Si, S = 1/2", "note": "never the lowest charge", "HSE06": -195.0, "DD-PBE0": -198.0, "r²SCAN": -199.0, "PBEsol": -186.0}, {"member": "N_O, S = 1/2", "note": "never the lowest charge", "HSE06": -202.0, "DD-PBE0": -205.0, "r²SCAN": -204.0, "PBEsol": -191.0}], "agreement": {"margin": 1.0, "all methods": {"on_each_member's_sign": {"agree": 3, "disagree": 0}, "on_each_pair's_order": {"agree": 3, "disagree": 0}}, "DD-PBE0 against HSE06": {"on_each_member's_sign": {"agree": 3, "disagree": 0}, "on_each_pair's_order": {"agree": 3, "disagree": 0}, "mean_difference": -3.0, "mean_absolute_difference_as_percent_of_the_mean_size": 1.6, "mean_absolute_difference_in_changes_between_members_as_percent_of_their_mean_size": 0.0}, "r²SCAN against HSE06": {"on_each_member's_sign": {"agree": 3, "disagree": 0}, "on_each_pair's_order": {"agree": 3, "disagree": 0}, "mean_difference": -3.0, "mean_absolute_difference_as_percent_of_the_mean_size": 1.6, "mean_absolute_difference_in_changes_between_members_as_percent_of_their_mean_size": 8.0}, "PBEsol against HSE06": {"on_each_member's_sign": {"agree": 3, "disagree": 0}, "on_each_pair's_order": {"agree": 3, "disagree": 0}, "mean_difference": 10.0, "mean_absolute_difference_as_percent_of_the_mean_size": 5.2, "mean_absolute_difference_in_changes_between_members_as_percent_of_their_mean_size": 8.0}}}, {"quantity": "the principal hyperfine coupling of ²⁹Si, for the shell and along the axis where it's largest in HSE06, in MHz", "methods_and_checks": ["These are calculated by DFT in VASP, in HSE06, a dielectric-dependent PBE0, r²SCAN and PBEsol, all at HSE06's static structure, with no spin–orbit coupling. Even in the hybrids, a small isotropic part can be off by tens of per cent or more for that reason, as each record's tests on radicals show. Each cell has one k-point. For the same spin density a coupling goes as 1/S. Against measured couplings, HSE06's median error in size was 7% for nuclei other than transition-metal guests' own, which passed our check, and 39% for those, which missed it: d³ and d⁵ ions were too small, and the d⁷ and d⁸ ions of Co, Ni and Cu too large."], "members": [{"member": "Al_Si, S = 1/2", "note": "never the lowest charge", "HSE06": -1139.0, "DD-PBE0": -1172.0, "r²SCAN": -1117.0, "PBEsol": -1017.0}, {"member": "B_Si, S = 1/2", "note": "never the lowest charge", "HSE06": -1054.0, "DD-PBE0": -1078.0, "r²SCAN": -1037.0, "PBEsol": -954.0}, {"member": "N_O, S = 1/2", "note": "never the lowest charge", "HSE06": -899.0, "DD-PBE0": -921.0, "r²SCAN": -888.0, "PBEsol": -814.0}], "agreement": {"margin": 1.0, "all methods": {"on_each_member's_sign": {"agree": 3, "disagree": 0}, "on_each_pair's_order": {"agree": 3, "disagree": 0}}, "DD-PBE0 against HSE06": {"on_each_member's_sign": {"agree": 3, "disagree": 0}, "on_each_pair's_order": {"agree": 3, "disagree": 0}, "mean_difference": -26.3, "mean_absolute_difference_as_percent_of_the_mean_size": 2.6, "mean_absolute_difference_in_changes_between_members_as_percent_of_their_mean_size": 4.6}, "r²SCAN against HSE06": {"on_each_member's_sign": {"agree": 3, "disagree": 0}, "on_each_pair's_order": {"agree": 3, "disagree": 0}, "mean_difference": 16.7, "mean_absolute_difference_as_percent_of_the_mean_size": 1.6, "mean_absolute_difference_in_changes_between_members_as_percent_of_their_mean_size": 4.6}, "PBEsol against HSE06": {"on_each_member's_sign": {"agree": 3, "disagree": 0}, "on_each_pair's_order": {"agree": 3, "disagree": 0}, "mean_difference": 102.0, "mean_absolute_difference_as_percent_of_the_mean_size": 9.9, "mean_absolute_difference_in_changes_between_members_as_percent_of_their_mean_size": 15.4}}}]}